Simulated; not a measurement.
{"formula": "K4SrP2S8", "space_group": "Ibam", "property": "Bader charges", "method": {"name": "r²SCAN+rVV10, with Bader's analysis of the density", "program": "our DFT code", "known_error": "In our tests on over 100 crystals, our DFT code's and VASP's mean charges of an element differed by 0.01 e in the median, and by about 0.3 e at most, in perchlorates, where our DFT code's match a calculation with all the electrons."}, "notes": ["Sites are numbered by element in the order of the structure's list, and are given only where an element's atoms differ by 0.05 e or more.", "A Bader charge is not an oxidation state: in a salt it's usually smaller, and in an alloy it also counts how the atoms share the space.", "Our own script averages the atoms' charges, and gives any maximum of the density on a bond between two like atoms of a non-metal or metalloid to those atoms.", "The remaining notes are on the crystal's structure and ground state.", "The gap in r²SCAN+rVV10 is typically 20 to 30% too narrow, by our tests."], "values": {"mean_charges_e": {"K": 0.84, "Sr": 1.56, "P": 1.64, "S": -1.02}, "charges_of_unlike_sites_e": {"S1": -1.06, "S2": -1.0, "S3": -1.02}, "mean_basin_volumes_Å3": {"K": 21.4, "Sr": 18.9, "P": 9.9, "S": 32.4}}, "structure": {"cell": {"a": 8.764, "b": 18.059, "c": 9.697}, "sites": [["K", "8g", 0, 0.244, 0.25], ["K", "8j", 0.1246, 0.4179, 0], ["Sr", "4a", 0, 0, 0.25], ["P", "8j", 0.207, 0.1298, 0], ["S", "8j", 0.0233, 0.8932, 0], ["S", "8j", 0.2468, 0.2405, 0], ["S", "16k", 0.1987, 0.4185, 0.3299]], "relaxed_in": "r²SCAN+rVV10", "starting_structure": "a guess, made by putting other elements into another crystal's structure, and relaxing or resizing it with learned potentials"}, "ground_state": {"method": "r²SCAN+rVV10", "program": "our DFT code", "energy_above_hull_meV_per_atom": 0, "magnetic_order": "none"}, "run_times": {"this_property": ["Our DFT code, r²SCAN+rVV10 single point with Bader charges (30 atoms, 48 k-points): 38 s on 16 vCPUs (Intel Xeon)."]}}